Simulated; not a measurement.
{"formula": "Fr2AuO2", "space_group": "I4/mmm", "property": "magnetocrystalline anisotropy and orbital moments", "method": {"name": "r²SCAN with spin–orbit coupling, by second variation with a local stand-in for r²SCAN's exchange–correlation kernel in the spins' response", "program": "dft", "known_error": "On 20 ferromagnetic metals in our tests, given their measured structures and orders, it had the measured easy direction for 15 and the anisotropy constant within a factor of two for 10, but another order can reverse its sign."}, "notes": ["These values belong to the calculated collinear order, which may well not be the real one, and another order would have others.", "The finest k-mesh has 3,072 points, with 86 empty bands and a smearing of 0.1 eV.", "The remaining notes are on the crystal's structure and ground state.", "Nearly all the compounds of Fr from which the hull is built are copies of like elements' compounds, so a missing competing phase is likelier than usual.", "Without a U, r²SCAN+rVV10 can turn an insulating oxide or halide with moments into a metal.", "r²SCAN+rVV10 can give a metal moments that are too large, or that the real one lacks, and can choose the wrong order."], "caution": "The crystal's structure or ground state is in some doubt; see the notes after the results.", "structure": {"cell": {"a": 4.432, "c": 14.309}, "sites": [["Fr", "4e", 0, 0, 0.3474], ["Au", "2a", 0, 0, 0], ["O", "4e", 0, 0, 0.1339]], "relaxed_in": "r²SCAN+rVV10", "starting_structure": "a guess, made by putting other elements into another crystal's structure, with its cell estimated from like compounds, by learned potentials and a fit to DFT's volumes"}, "values": {"anisotropy_constant_MJ_per_m3": null}, "ground_state": {"method": "r²SCAN+rVV10", "program": "dft", "energy_above_hull_meV_per_atom": 6, "magnetic_order": "ferromagnetic", "kind_of_order_is_decided_in_this_method": false}, "notes_on_the_results": {"notes": ["None of the figures below is given as a value, since it is an oxide or a halide that comes out as a metal, which is often false and then spoils the anisotropy.", "Spin–orbit coupling is added to the collinear state by second variation. In r²SCAN the spin moments within atomic spheres are Au 0.21, O 0.34 μB. The net spin moment gives μ₀M = 0.08 T. The magnetic atoms are taken to be those of Au.", "The easiest direction comes out as c. Spins along a cost 7.43 meV per magnetic atom more, and along b, the hardest, 7.62. The barrier between the first two is K = 8.48 MJ/m³, to within about 0.35 from the k-points and their smearing. The order has less symmetry than the crystal, and these directions are for one of its domains.", "Orbital moments within atomic spheres, in second variation, with the spins along c and then along a, and positive where parallel to the atom's spin: Au 0.169 and 0.069; O 0.100 and 0.003 μB.", "The remaining notes are on the crystal's structure and ground state.", "A distortion to a lower symmetry strains the crystal by up to 1.6%, which is averaged out in the structure that is given."]}, "run_times": {"this_property": ["r²SCAN single point with force-theorem magnetic anisotropy (5 atoms, 384 k-points, spin-polarised): 1.9 min on 4 vCPUs (Intel Xeon).", "r²SCAN single point with force-theorem magnetic anisotropy (5 atoms, 384 k-points, 3,072-point k-mesh for the non-self-consistent bands, spin-polarised): 1.9 min on 16 vCPUs (Intel Xeon).", "pymatgen, Ewald sums of magnetic dipoles: 1 s on 4 vCPUs (AMD EPYC).", "Together these used 38 vCPU-minutes."]}}